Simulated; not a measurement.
{"property": "structure and energy of a dislocation's core", "host": "GaSb", "host_structure": "zinc-blende", "dislocation": "perfect screw dislocation", "burgers_vector": "1/2⟨110⟩, 4.34 Å long", "line": "⟨110⟩", "form": "shuffle set, in the middle of a six-membered ring (rings as seen along the line)", "series": "The perfect screw dislocation by host and by form, and the dislocations of GaSb.", "cell": "A periodic cell of 288 atoms, 8.7 Å long along the line, has two straight dislocations of opposite sign. Each lies 21 Å from the nearest other, and the cell was strained to cancel its mean stress, except along the line. They were begun undissociated, and the cell is too small for widely split partials.", "method": "Plane-wave PAW DFT, at 0 K, with no vibrations or spin–orbit coupling. Every run has a cutoff of 330 eV (the middle of its fade, and below the program's default for many elements), with the DFT code's larger frozen core for Sb, and Gaussian smearing of 0.01 eV. r²SCAN relaxed the structures, at its own lattice. The values in HSE06 and a dielectric-dependent r²SCAN hybrid (6.4% exact exchange, which is 1/ε∞ in r²SCAN) are single points on those. Each supercell's energy follows the DFT code's search for lower electronic states, magnetic ones included. Forces are under 0.005 eV/Å on a 1×1×2 k-mesh that is shifted by a quarter step. The final energies and bands are on Γ-centred meshes, of 1×1×6 in r²SCAN, and 1×1×4 in HSE06 and the dielectric-dependent r²SCAN hybrid.", "search": "Classical potentials, fitted to other crystals of this sort or to this one, relaxed 7580 starts from elasticity, some after heating. DFT relaxed 2 of their low or well-known forms. It also relaxed 3 from further searches in this crystal or its relatives, by DFT or with a potential's help. The learned potential PET-MAD then relaxed 320 random leaps from the lowest, and DFT relaxed none of its other forms. Only neutral, stoichiometric cells of this period were tried.", "definition": "Energies are for each Å of one dislocation, as the mean of the two. The excess is over the same atoms in the perfect crystal, and depends on this cell. The core's energy is that less the array's anisotropic elastic energy, such that a lone dipole of width d along x has 2 E_core + 2 K ln(d/b). So it depends on the choice of b as the core's radius. The excess volume is the cell's over the crystal's for the same atoms, at the crystal's length along the line. Forms are compared by the core's energy, with r²SCAN's elastic energies in every method.", "known_errors": "This kind of calculation missed its check against measurements. Only 4 of 11 HSE06 level depths were within a factor of 1.5 (median error 61%), and those of partials in CdTe, ZnSe and GaN, which charge each other in these cells, were 680–850% too deep. r²SCAN matched 9 of 11 imaged forms, no better than guessing, missing AlN's edge and GaN's mixed core. Two spacings in CdTe were 1% and 11% too wide. Energies and bond lengths are unchecked. For the lowest forms of 12 partials and Lomer dislocations, a cell with 1.8 times the atoms changed the core's energy by 0.005 eV/Å (2%) on average, and the array's HSE06 gap by 0.05 eV (5%). Split and metallic cores can change several times as much. In 19 random cases, twice as many leaps from another seed found a lower form twice, by up to 0.015 eV/Å (4%), and once missed the first search's, by 0.07 eV/Å (12%). In 58 tests of r²SCAN, PBEsol and RPBE on small cells, these settings gave forces within 0.5% of those at 600 eV with the default cores.", "doubts": ["Some of these results are doubtful; see the notes after them."], "excess_energy_eV_per_ang": {"r²SCAN": 0.701, "HSE06": 0.711, "dielectric-dependent r²SCAN hybrid": 0.726}, "in_r²SCAN": {"core_energy_eV_per_ang": 0.37, "elastic_energy_eV_per_ang": 0.331, "prefactor_K_eV_per_ang": 0.307, "excess_volume_ang3_per_ang": 1.7, "crystal": {"lattice_ang": {"a": 6.134}, "stiffness_GPa": {"C11": 87, "C12": 37, "C44": 44}}}, "forms": {"energy_over_r²SCAN's_lowest_form_eV_per_ang": {"a bonding from a further search, split or spread over 9 Å": {"r²SCAN": 0.0, "HSE06": 0.0, "dielectric-dependent r²SCAN hybrid": 0.0}}}, "Kohn_Sham_levels": {"about": "In eV above the perfect crystal's valence edge, as the potential at the atoms farthest from the cores places it, and at the mesh's k-points. Each lowest_empty_level includes any fall that r²SCAN finds on a mesh with 3×3 points across the line, which catches valleys away from Γ. They include the shifts from the array's strain. Where has_gap is false, bands overlap or are partly filled. bands has up to four filled and four empty ones that reach into the gap (in a magnetic cell each is one spin's), each as its lowest and highest level, its filling, and at its end nearest mid-gap its shares within 2.3 bonds of each core (where an even spread gives 0.12).", "r²SCAN": {"crystal's_gap": 0.42, "highest_filled_level": 0.09, "lowest_empty_level": 0.28, "has_gap": true}, "HSE06": {"crystal's_gap": 0.78, "highest_filled_level": 0.15, "lowest_empty_level": 0.54, "has_gap": true, "bands": [[-0.28, 0.1, 1.0, 0.15, 0.15], [-0.28, 0.15, 1.0, 0.12, 0.12], [0.54, 1.14, 0.0, 0.18, 0.18], [0.62, 1.14, 0.0, 0.35, 0.26], [0.68, 1.2, 0.0, 0.29, 0.36]]}, "dielectric-dependent r²SCAN hybrid": {"crystal's_gap": 0.7, "highest_filled_level": 0.13, "lowest_empty_level": 0.48, "has_gap": true}}, "structure_in_r²SCAN": {"about": "z is along the line, and y normal to {111}. The atoms nearest to a core are given as element, x, y and z in Å from its middle, and Löwdin charge in e (less the cell's mean). Atoms count as bonded within 1.2 times the crystal's bond, and like ones that share no unlike neighbour within 1.22 times their covalent radii's sum and 1.4 bonds (1.5 if both lack a neighbour).", "cell_ang": [[22.92, -21.24, 2.17], [22.32, 21.24, -2.17], [0.0, 0.0, 8.67]], "one of the two cores": {"period_ang": 4.34, "in_8.67_ang_of_line": {"rings_of_3_4_5_or_7_atoms": {}, "atoms_without_their_four_usual_neighbours": {}}, "shortest_and_longest_bonds_ang": {"Ga–Sb": [2.58, 2.89]}, "least_and_greatest_bond_angle_deg": [90, 131], "least_and_greatest_Voronoi_volume_percent_over_the_crystal's": [-1.9, 1.4], "atoms": ["Ga 1.58 -1.05 1.75 -0.17", "Ga 1.58 -1.05 6.09 -0.17", "Sb -0.80 -1.88 4.99 0.17", "Sb -0.81 -1.88 0.65 0.17", "Sb 1.51 1.48 2.86 0.17", "Sb 1.51 1.48 7.20 0.17", "Ga -2.20 -0.97 6.96 -0.18", "Ga -2.20 -0.97 2.63 -0.18", "Ga 0.18 2.48 0.88 -0.18", "Ga 0.18 2.48 5.22 -0.18", "Sb -2.26 1.62 1.74 0.16", "Sb -2.26 1.62 6.08 0.15", "Sb 2.91 -1.98 8.25 0.22", "Sb 2.91 -1.98 3.92 0.22", "Ga -3.56 2.53 8.24 -0.20", "Ga -3.56 2.53 3.91 -0.20", "Ga -0.80 -4.54 0.92 -0.21", "Ga -0.80 -4.54 5.25 -0.21", "Ga 4.00 2.41 2.62 -0.21", "Ga 4.00 2.41 6.95 -0.21"]}}, "notes_on_the_results": {"doubts": ["The lowest form here is split into two 30° partials, side by side. "]}, "run_times": ["r²SCAN relaxations of a clean dipole's atoms and cell, in the DFT code (288 atoms): 56 s on one H200.", "r²SCAN band edges of a clean dipole, in the DFT code, 2 runs (288 atoms): 107 to 159 s each on 16 vCPUs (AMD EPYC).", "r²SCAN band edges of a clean dipole, in the DFT code (288 atoms): 55 s on one H200.", "r²SCAN single point of a clean dipole, with a search for lower electronic states, in the DFT code (288 atoms): 38 s on one H200.", "HSE06 single point of a clean dipole, with a search for lower electronic states, in the DFT code (288 atoms): 53 s on one H100.", "dielectric-dependent r²SCAN hybrid single point of a clean dipole, with a search for lower electronic states, in the DFT code (288 atoms): 64 s on one H200.", "a search for other forms of the cores, with the learned potential PET-MAD, 2 runs (288 atoms): 349 to 484 s each on 16 vCPUs (AMD EPYC, Intel Xeon).", "r²SCAN single point of the perfect supercell, with a search for lower electronic states, in the DFT code (288 atoms): 39 s on one H100.", "HSE06 single point of the perfect supercell, with a search for lower electronic states, in the DFT code (288 atoms): 43 s on one H200.", "dielectric-dependent r²SCAN hybrid single point of the perfect supercell, with a search for lower electronic states, in the DFT code (288 atoms): 51 s on one H200.", "r²SCAN relaxations of a clean dipole's atoms and cell, in the DFT code, 2 runs (288 atoms): 1,108 to 2,122 s each on 60 vCPUs (AMD EPYC, Intel Xeon)."]}